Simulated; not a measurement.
{"formula": "Sc4Al3Ge", "space_group": "Pmm2", "property": "plasma frequency and Fermi velocity", "method": {"name": "r²SCAN", "program": "The DFT code and BoltzTraP2 26.3.1", "known_error": "In our tests on 28 metals, its plasma frequencies missed the measured ones by 13% in the median and were mostly too high, most of all in the magnets Fe and FeSn, at 1.7 and 2.6 times the measured."}, "notes": ["BoltzTraP2 interpolated the bands from 1440 irreducible k-points. The sums over the Fermi surface are at 300 K, without spin–orbit coupling. The plasma frequency is Drude's, unscreened. All electrons are taken to have one mean free path λ, which isn't calculated. Correlations that make electrons heavier are left out."], "values": {"plasma_frequency_eV": 3.09, "rms_fermi_velocity_1e5_m_per_s": 3.16, "resistivity_times_mean_free_path_1e-16_ohm_m2": 17.0, "lowest_plasma_frequency_eV": 2.42, "highest_plasma_frequency_eV": 4.02, "resistivity_times_mean_free_path_along_best_axis_1e-16_ohm_m2": 10.4, "resistivity_times_mean_free_path_along_worst_axis_1e-16_ohm_m2": 26.2}, "structure": {"cell": {"a": 3.881, "b": 4.101, "c": 10.36}, "sites": [["Sc", "1a", 0, 0, 0], ["Sc", "1b", 0, 0.5, 0.4966], ["Sc", "1c", 0.5, 0, 0.2728], ["Sc", "1d", 0.5, 0.5, 0.7791], ["Al", "1a", 0, 0, 0.7201], ["Al", "1b", 0, 0.5, 0.214], ["Al", "1c", 0.5, 0, 0.557], ["Ge", "1d", 0.5, 0.5, 0.0538]], "relaxed_in": "r²SCAN", "starting_structure": "a guess, made by putting other elements into a known structure and scaling its cell"}, "ground_state": {"method": "r²SCAN", "program": "dft", "energy_above_hull_meV_per_atom": 107, "magnetic_order": "none"}, "notes_on_the_results": {"notes": ["The plasma frequency is 4.02 eV along a, 2.58 along c and 2.42 along b, with a root mean square of 3.09. On their own k-mesh, these sums have 0.75 states per eV and atom at the Fermi level.", "The resistivity times λ is 10.4 × 10⁻¹⁶ Ω m² along a, 24.0 along c and 26.2 along b, with a harmonic mean of 17.0."]}, "run_times": {"this_property": ["r²SCAN single point with band energies (8 atoms, 288 k-points, bands at 90 k-points): 21 s on 4 vCPUs (AMD EPYC).", "r²SCAN single point with band energies, 6 runs (8 atoms, 288 k-points): from 10 s (bands at 231 k-points) to 32 s (bands at 1,440 k-points) on 16 vCPUs (AMD EPYC), summing to 96 s.", "BoltzTraP2, band interpolation and Boltzmann transport, 4 runs (8 atoms): from 4 s (7 bands, 90 irreducible k-points) to 15 s (8 bands, 1,440 irreducible k-points) on 4 vCPUs (AMD EPYC), summing to 31 s.", "Together these used 29 vCPU-minutes."]}}